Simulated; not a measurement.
{"formula": "Gd4Ru6O19", "space_group": "I23", "property": "plasma frequency and Fermi velocity", "method": {"name": "r²SCAN", "program": "The DFT code and BoltzTraP2 26.3.1", "known_error": "In our tests on 28 metals, its plasma frequencies missed the measured ones by 13% in the median and were mostly too high, most of all in the magnets Fe and FeSn, at 1.7 and 2.6 times the measured."}, "notes": ["BoltzTraP2 interpolated the bands from 1305 irreducible k-points. The sums over the Fermi surface are at 300 K, without spin–orbit coupling. The plasma frequency is Drude's, unscreened. All electrons are taken to have one mean free path λ, which isn't calculated. Correlations that make electrons heavier are left out.", "These are the figures of the magnetic order that is given, and can change much with that order.", "The remaining notes are on the crystal's structure and ground state.", "Without a U, r²SCAN can turn an insulating oxide or halide with moments into a metal.", "r²SCAN can give a metal moments that are too large, or that the real one lacks, and can choose the wrong order."], "caution": "Some of these results are doubtful; see the notes after them.", "values": {"plasma_frequency_eV": 0.81, "rms_fermi_velocity_1e5_m_per_s": 1.15, "resistivity_times_mean_free_path_1e-16_ohm_m2": 97.9, "spin_polarisation_of_current_percent": -100}, "structure": {"cell": {"a": 8.782}, "sites": [["Gd", "8c", 0.1578, 0.1578, 0.1578], ["Ru", "12e", 0.3627, 0.5, 0], ["O", "2a", 0, 0, 0], ["O", "12d", 0.3202, 0, 0], ["O", "24f", -0.0398, 0.3367, 0.2823]], "relaxed_in": "r²SCAN", "starting_structure": "a guess, made by putting other elements into another crystal's structure, and relaxing or resizing it with learned potentials"}, "ground_state": {"method": "r²SCAN", "program": "dft", "energy_above_hull_meV_per_atom": 80, "magnetic_order": "ferromagnetic", "kind_of_order_is_decided_in_this_method": false}, "notes_on_the_results": {"notes": ["The mean plasma frequency is 0.00 eV for the majority spin and 0.81 eV for the minority spin, which add in squares. In these sums the two spins have 0.00 and 0.22 states per eV and atom. With one relaxation time, the current's spin polarisation is 100%, in favour of the minority spin.", "In this method it has few carriers, whose number rests on a slight overlap of the bands, so these figures are only rough.", "The remaining notes are on the crystal's structure and ground state.", "The crystal's relaxation moved far from the starting structure.", "The magnetic order is undecided, since the lowest states are too close to rank with confidence.", "The ground state leaves out spin–orbit coupling, which is strong on Ru, and can change or remove the moments, and with them the order and any gap."]}, "run_times": {"this_property": ["r²SCAN single point with band energies, 18 runs (29 atoms, 256 k-points, spin-polarised): from 2.2 min (bands at 68 k-points) to 4.2 min (bands at 160 k-points) on 16 vCPUs (AMD EPYC), summing to 66 min.", "BoltzTraP2, band interpolation and Boltzmann transport, 4 runs (29 atoms): from 6 s (14 bands, 68 irreducible k-points) to 13 s (14 bands, 1,305 irreducible k-points) on 4 vCPUs (AMD EPYC), summing to 32 s.", "Together these used 18 vCPU-hours."]}}